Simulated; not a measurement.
{"material": "Ibam SiSe₂(110) on Immm Na₂PtO₂(011)", "family": "junctions of semiconductors and insulators", "design": {"substrate": "Na2PtO2", "film": "SiSe2", "fit": 1}, "method": "One abrupt interface between two stoichiometric slabs in vacuum, at 0 K, with the film strained to the substrate. Indices are on the axes of each space group's standard setting. Each crystal was relaxed beforehand in r²SCAN+rVV10 in VASP. The learned potential PET-MAD ranked its faces and endings, and with D3 chose the arrangement, and but for magnetic metals and some other magnets set the film's thinning and inner displacements and each slab's far face, which DFT holds as they are. r²SCAN+rVV10 in our DFT code (PAW, 480 eV, dipole correction) relaxed up to 6 Å on each side of the interface, and the same atoms of each slab alone, for up to three pairs of endings. The values are those of the pair with the highest work of separation less the cost of its two cuts, which is the potential's less what the bare slabs gain in DFT. Band edges are those of the unstrained bulk crystals in HSE06, plus any spin–orbit shift from r²SCAN in VASP, lined up by the atoms' potentials in each slab's middle, and followed to the interface along any field there.", "check_against_measurements": {"summary": "The valence offsets were compared with published measurements on 103 pairs, whatever face was measured, and the conduction offsets on 40, many of them derived from measured gaps. They were 0.91 and 0.93 eV off (root mean square). Half of the valence offsets were within 0.38 eV, but 19 missed by over 1 eV, and the worst by 3.9 eV. Sorted afterwards, those with a face that is said to be made neutral by a partly filled plane, or with a warning of a field, did no better than predicting no change, and those with a gap of over 6 eV were about 1.2 eV off. The work and the dipole are unchecked. About a fifth of the library was added after this comparison: most of its magnets, ordered alloys and semimetals, every crystal of over 24 atoms, and those with Pr, Nd or a noble gas.", "properties": {"valence offset": {"bar": "missed, with a mean error in a change of 0.92 eV, against a bar of 0.35 and 1.76 for predicting no change", "least_change_taken_as_resolved": "0.95 eV"}, "conduction offset": {"bar": "missed, with a mean error in a change of 0.70 eV, against a bar of 0.35 and 1.42 for predicting no change", "least_change_taken_as_resolved": "0.95 eV"}}}, "known_limit": "Our DFT code often warns that a k-mesh, which is shifted off Γ, lacks the crystal's symmetry. For 107 bulk crystals with that warning, the HSE06 gaps were within 0.1 eV of VASP's. Its effect on the slabs is untested.", "warnings": ["Nothing tests how far the two crystals would react in time, or whether this interface could be grown. Other faces, endings or oxygen contents can give very different values."], "substrate": {"formula": "Na2PtO2", "space_group": "Immm", "lattice_lengths_A": [3.136, 4.539, 9.351], "face": "(011)", "cells_in_the_ending": 1, "outer_planes_before_relaxing": "Na, O at 0.7 Å, Pt at 1.3 Å, O at 1.9 Å", "on_the_relaxed_bare_face": "each element's outermost atom lies at a depth of 0.0 Å for Na, 0.6 Å for O and 1.2 Å for Pt", "hse06_gap_eV": 3.19, "r2scan_rvv10_gap_without_spin_orbit_coupling_eV": 1.97, "spin_orbit_coupling_included": true, "bare_ionisation_energy_eV": 3.05, "bare_electron_affinity_eV": -0.14}, "film": {"formula": "SiSe2", "space_group": "Ibam", "lattice_lengths_A": [6.008, 9.642, 5.851], "face": "(110)", "cells_in_the_ending": 1, "outer_planes_before_relaxing": "Se, Se at 1.3 Å, Si₂ at 1.7 Å, Se at 2.2 Å", "on_the_relaxed_bare_face": "each element's outermost atom lies at a depth of 0.0 Å for Se and 1.7 Å for Si", "note": "The lattice lengths are the unstrained crystal's, and the bare levels the strained film's.", "hse06_gap_eV": 2.66, "r2scan_rvv10_gap_without_spin_orbit_coupling_eV": 2.04, "spin_orbit_coupling_included": true, "bare_ionisation_energy_eV": 6.17, "bare_electron_affinity_eV": 3.51}, "fit": "3 cells of SiSe₂(110) on 6 of Na₂PtO₂(011), with [1-1-1] along [100], in 97.8 Å² and 222 atoms; the film is strained by −0.1% and −1.8% in the plane and +0.5% along its normal", "values": {"valence_offset_eV": -1.63, "conduction_offset_eV": -2.16, "work_of_separation_J_per_m2": 0.32, "shortest_distance_across_A": 2.94, "interface_dipole_eV": 1.48, "alignment": "staggered (type II), with the lower conduction edge in SiSe₂ and the higher valence edge in Na₂PtO₂"}, "standard_errors": {}, "definitions": {"valence_offset_eV": "The film's valence edge less the substrate's.", "conduction_offset_eV": "The film's conduction edge less the substrate's.", "work_of_separation_J_per_m2": "The energy to part the interface into two relaxed slabs, with the film still strained.", "shortest_distance_across_A": "The shortest distance between an atom of the substrate and one of the film.", "interface_dipole_eV": "How far joining raises the film's levels against the substrate's, from where a common vacuum level puts them."}, "search": ["the learned potential PET-MAD, with D3's dispersion, relaxed 32 placings, and has a work of separation of 0.58 J/m² for this one", "Na₂PtO₂ ends, before relaxing and in one cell of its face, in Na, O at 0.7 Å, Pt at 1.3 Å, O at 1.9 Å", "SiSe₂ ends, before relaxing and in one cell of its face, in Se, Se at 1.3 Å, Si₂ at 1.7 Å, Se at 2.2 Å"], "other_endings": [], "bonding": "shortest distance across 2.94 Å (Se–Na, the film's atom first); contacts within 1.17 times their covalent radii and 0.7 Å of both atoms' shortest: Se–Na 6.1 per nm² at 2.94–3.28 Å", "structure": {"cell_A": [[-6.272, 0.0, 0.0], [1.568, -15.592, 0.0], [0.0, 0.0, 53.76]], "symbols": "Na O Pt O Na Na O Pt O Na Na O Pt O Na Na O Pt O Na Na O Pt O Na Na O Pt O Na Na O Pt O Na Na O Pt O Na Na O Pt O Na Na O Pt O Na Na O Pt O Na Na O Pt O Na Na O Pt O Na Na O Pt O Na Na O Pt O Na Na O Pt O Na Na O Pt O Na Na O Pt O Na Na O Pt O Na Na O Pt O Na Na O Pt O Na Na O Pt O Na Na O Pt O Na Na O Pt O Na Na O Pt O Na Na O Pt O Na Na O Pt O Na Na O Pt O Na Na O Pt O Na Na O Pt O Na Se Se Si Si Se Se Se Se Si Si Se Se Se Se Si Si Se Se Se Se Si Si Se Se Se Se Si Si Se Se Se Se Si Si Se Se Se Se Si Si Se Se Se Se Si Si Se Se Se Se Si Si Se Se Se Se Si Si Se Se Se Se Si Si Se Se Se Se Si Si Se Se", "substrate_atoms": 150, "positions_from_the_learned_potential_A": [[-1.57, -10.38, 7.13], [-3.14, -8.88, 7.75], [-1.57, -7.71, 8.35], [-3.14, -6.53, 8.94], [-3.14, -10.16, 9.7], [-3.14, -7.19, 11.12], [-1.57, -5.64, 11.87], [-1.57, -9.65, 12.44], [-3.14, -8.45, 13.02], [-1.57, -6.92, 13.77], [-3.14, -9.16, 15.2], [-1.57, -7.62, 15.95], [-3.14, -6.43, 16.53], [-1.57, -5.24, 17.11], [-1.57, -8.9, 17.85], [-1.57, -5.94, 19.29], [-1.57, -9.6, 20.03], [-3.14, -8.41, 20.61], [-1.57, -7.23, 21.18], [-3.13, -5.67, 21.96], [-1.56, -7.91, 23.37], [-3.12, -6.39, 24.16], [-3.14, -10.38, 24.65], [-1.57, -9.21, 25.24], [-3.16, -7.83, 26.02], [-3.14, -5.18, 7.13], [-4.71, -3.69, 7.75], [-3.14, -2.52, 8.35], [-4.71, -1.33, 8.94], [-4.71, -4.96, 9.7], [-4.71, -1.99, 11.12], [-3.14, -0.44, 11.87], [-3.14, -4.45, 12.44], [-4.7, -3.26, 13.02], [-3.14, -1.72, 13.77], [-4.7, -3.96, 15.2], [-3.14, -2.42, 15.95], [-4.7, -1.23, 16.53], [-3.14, -0.04, 17.11], [-3.14, -3.7, 17.85], [-3.14, -0.74, 19.29], [-3.14, -4.41, 20.03], [-4.7, -3.22, 20.61], [-3.14, -2.03, 21.18], [-4.7, -0.48, 21.95], [-3.13, -2.7, 23.37], [-4.7, -1.17, 24.13], [-4.69, -5.17, 24.64], [-3.13, -4.0, 25.22], [-4.66, -2.55, 25.99], [-4.7, -10.38, 7.13], [-0.0, -8.88, 7.75], [-4.71, -7.71, 8.35], [-0.0, -6.53, 8.94], [-0.01, -10.16, 9.7], [-0.0, -7.19, 11.12], [-4.7, -5.64, 11.87], [-4.7, -9.65, 12.44], [0.0, -8.45, 13.02], [-4.7, -6.92, 13.77], [0.0, -9.16, 15.2], [-4.7, -7.62, 15.95], [0.0, -6.43, 16.53], [-4.7, -5.24, 17.11], [-4.7, -8.9, 17.85], [-4.7, -5.94, 19.29], [-4.7, -9.6, 20.03], [-0.0, -8.41, 20.61], [-4.7, -7.23, 21.17], [0.0, -5.67, 21.95], [-4.69, -7.9, 23.36], [0.01, -6.37, 24.13], [-0.01, -10.36, 24.61], [-4.72, -9.2, 25.2], [0.0, -7.71, 26.02], [0.0, -5.18, 7.13], [-1.57, -3.69, 7.75], [-0.0, -2.52, 8.35], [-1.57, -1.33, 8.94], [-1.58, -4.96, 9.7], [-1.57, -1.99, 11.12], [-0.0, -0.44, 11.87], [0.0, -4.45, 12.44], [-1.57, -3.26, 13.02], [-0.0, -1.72, 13.77], [-1.57, -3.96, 15.2], [-0.0, -2.42, 15.95], [-1.57, -1.23, 16.53], [-0.0, -0.04, 17.11], [-0.0, -3.7, 17.85], [0.0, -0.74, 19.29], [0.0, -4.41, 20.03], [-1.57, -3.22, 20.61], [-0.0, -2.04, 21.18], [-1.56, -0.48, 21.96], [-0.01, -2.7, 23.37], [-1.57, -1.19, 24.16], [-1.55, -5.17, 24.64], [0.01, -3.99, 25.22], [-1.55, -2.56, 26.08], [0.0, -15.58, 7.13], [-1.57, -14.08, 7.75], [-0.0, -12.91, 8.35], [-1.57, -11.72, 8.94], [-1.58, -15.36, 9.7], [-1.57, -12.39, 11.12], [-0.0, -10.84, 11.87], [0.0, -14.84, 12.44], [-1.57, -13.65, 13.02], [-0.0, -12.12, 13.77], [-1.57, -14.35, 15.2], [-0.0, -12.82, 15.95], [-1.57, -11.63, 16.53], [-0.0, -10.44, 17.11], [-0.0, -14.1, 17.85], [0.0, -11.14, 19.29], [0.0, -14.8, 20.03], [-1.57, -13.61, 20.61], [-0.0, -12.43, 21.18], [-1.56, -10.87, 21.95], [-0.01, -13.11, 23.37], [-1.58, -11.59, 24.14], [-1.57, -15.56, 24.67], [-0.0, -14.39, 25.26], [-1.6, -12.98, 26.02], [-3.14, -15.58, 7.13], [-4.71, -14.08, 7.75], [-3.14, -12.91, 8.35], [-4.71, -11.72, 8.94], [-4.71, -15.36, 9.7], [-4.71, -12.39, 11.12], [-3.14, -10.84, 11.87], [-3.14, -14.84, 12.44], [-4.7, -13.65, 13.02], [-3.14, -12.12, 13.77], [-4.7, -14.35, 15.2], [-3.14, -12.82, 15.95], [-4.7, -11.63, 16.53], [-3.14, -10.44, 17.11], [-3.14, -14.1, 17.85], [-3.14, -11.14, 19.29], [-3.14, -14.8, 20.03], [-4.7, -13.61, 20.61], [-3.14, -12.43, 21.17], [-4.7, -10.87, 21.94], [-3.15, -13.1, 23.35], [-4.71, -11.57, 24.11], [-4.71, -15.55, 24.63], [-3.14, -14.38, 25.2], [-4.69, -12.91, 26.02], [-1.36, -4.88, 46.63], [-1.81, -8.36, 45.28], [-2.24, -3.69, 44.9], [-0.94, -6.29, 44.9], [-5.02, -6.81, 44.55], [-1.81, -5.1, 43.17], [-4.79, -3.29, 41.49], [-5.28, -6.78, 40.23], [-3.12, -7.34, 39.76], [-4.42, -4.73, 39.76], [-2.26, -5.28, 39.3], [-5.36, -3.58, 38.03], [0.6, -7.04, 36.37], [-2.5, -5.33, 35.1], [-0.34, -5.88, 34.64], [-1.64, -3.28, 34.63], [-5.75, -3.83, 34.17], [0.03, -7.32, 32.91], [-2.78, -5.49, 31.31], [-5.86, -3.84, 29.8], [-3.63, -4.28, 29.58], [-2.27, -6.81, 29.53], [-0.07, -7.39, 29.16], [-2.96, -5.52, 27.78], [-5.02, -10.07, 46.63], [0.81, -13.56, 45.28], [0.38, -8.88, 44.9], [-4.6, -11.49, 44.9], [-2.41, -12.01, 44.55], [0.8, -10.29, 43.17], [-2.18, -8.49, 41.49], [-2.66, -11.98, 40.23], [-0.5, -12.53, 39.76], [-1.81, -9.93, 39.76], [0.35, -10.48, 39.3], [-2.75, -8.78, 38.03], [-3.06, -12.24, 36.37], [0.11, -10.53, 35.1], [-4.0, -11.08, 34.64], [-5.3, -8.47, 34.63], [-3.14, -9.02, 34.17], [-3.63, -12.52, 32.91], [-0.16, -10.66, 31.27], [-3.2, -8.91, 29.66], [-1.0, -9.47, 29.52], [0.25, -12.06, 29.53], [-3.84, -12.68, 29.09], [-0.5, -10.83, 27.74], [-2.41, -15.27, 46.63], [-4.42, -3.16, 45.28], [-3.28, -14.08, 44.9], [-3.55, -1.09, 44.9], [-1.36, -1.61, 44.55], [-2.86, -15.49, 43.17], [0.43, -13.69, 41.49], [-1.62, -1.59, 40.23], [-5.73, -2.14, 39.76], [0.81, -15.12, 39.76], [-4.87, -0.08, 39.3], [-0.14, -13.97, 38.03], [-2.01, -1.84, 36.37], [-5.11, -0.13, 35.1], [-2.95, -0.69, 34.64], [-2.69, -13.67, 34.63], [-0.53, -14.22, 34.17], [-2.59, -2.12, 32.91], [-5.49, -0.3, 31.3], [-0.7, -14.13, 29.77], [-4.78, -14.73, 29.55], [-5.05, -1.72, 29.58], [-2.83, -2.16, 29.16], [-5.94, -0.56, 27.8]], "relaxed_positions_A": [[-1.57, -10.38, 7.13], [-3.14, -8.88, 7.75], [-1.57, -7.71, 8.35], [-3.14, -6.53, 8.94], [-3.14, -10.16, 9.7], [-3.14, -7.19, 11.12], [-1.57, -5.64, 11.87], [-1.57, -9.65, 12.44], [-3.14, -8.45, 13.02], [-1.57, -6.92, 13.77], [-3.14, -9.16, 15.2], [-1.57, -7.62, 15.95], [-3.14, -6.43, 16.53], [-1.57, -5.24, 17.11], [-1.57, -8.9, 17.85], [-1.57, -5.94, 19.29], [-1.57, -9.6, 20.03], [-3.14, -8.41, 20.61], [-1.57, -7.23, 21.19], [-3.13, -5.68, 21.96], [-1.56, -7.95, 23.36], [-3.13, -6.42, 24.15], [-3.13, -10.42, 24.69], [-1.56, -9.24, 25.28], [-3.16, -7.84, 25.98], [-3.14, -5.18, 7.13], [-4.71, -3.69, 7.75], [-3.14, -2.52, 8.35], [-4.71, -1.33, 8.94], [-4.71, -4.96, 9.7], [-4.71, -1.99, 11.12], [-3.14, -0.44, 11.87], [-3.14, -4.45, 12.44], [-4.7, -3.26, 13.02], [-3.14, -1.72, 13.77], [-4.7, -3.96, 15.2], [-3.14, -2.42, 15.95], [-4.7, -1.23, 16.53], [-3.14, -0.04, 17.11], [-3.14, -3.7, 17.85], [-3.14, -0.74, 19.29], [-3.14, -4.41, 20.03], [-4.7, -3.22, 20.61], [-3.14, -2.03, 21.18], [-4.7, -0.48, 21.95], [-3.13, -2.74, 23.36], [-4.71, -1.2, 24.12], [-4.7, -5.21, 24.68], [-3.13, -4.03, 25.26], [-4.67, -2.57, 25.95], [-4.7, -10.38, 7.13], [-0.0, -8.88, 7.75], [-4.71, -7.71, 8.35], [-0.0, -6.53, 8.94], [-0.01, -10.16, 9.7], [-0.0, -7.19, 11.12], [-4.7, -5.64, 11.87], [-4.7, -9.65, 12.44], [0.0, -8.45, 13.02], [-4.7, -6.92, 13.77], [0.0, -9.16, 15.2], [-4.7, -7.62, 15.95], [0.0, -6.43, 16.53], [-4.7, -5.24, 17.11], [-4.7, -8.9, 17.85], [-4.7, -5.94, 19.29], [-4.7, -9.6, 20.03], [0.0, -8.41, 20.61], [-4.7, -7.22, 21.18], [0.0, -5.68, 21.95], [-4.7, -7.93, 23.34], [0.0, -6.41, 24.14], [0.0, -10.41, 24.65], [-4.71, -9.23, 25.22], [0.01, -7.74, 26.01], [0.0, -5.18, 7.13], [-1.57, -3.69, 7.75], [-0.0, -2.52, 8.35], [-1.57, -1.33, 8.94], [-1.58, -4.96, 9.7], [-1.57, -1.99, 11.12], [0.0, -0.44, 11.87], [0.0, -4.45, 12.44], [-1.57, -3.26, 13.02], [0.0, -1.72, 13.77], [-1.57, -3.96, 15.2], [0.0, -2.42, 15.95], [-1.57, -1.23, 16.53], [0.0, -0.04, 17.11], [0.0, -3.7, 17.85], [0.0, -0.74, 19.29], [0.0, -4.41, 20.03], [-1.57, -3.22, 20.61], [-0.0, -2.03, 21.18], [-1.57, -0.48, 21.96], [-0.01, -2.74, 23.36], [-1.58, -1.22, 24.17], [-1.56, -5.21, 24.69], [0.01, -4.03, 25.25], [-1.56, -2.56, 26.05], [0.0, -15.58, 7.13], [-1.57, -14.08, 7.75], [-0.0, -12.91, 8.35], [-1.57, -11.72, 8.94], [-1.58, -15.36, 9.7], [-1.57, -12.39, 11.12], [0.0, -10.84, 11.87], [0.0, -14.84, 12.44], [-1.57, -13.65, 13.02], [0.0, -12.12, 13.77], [-1.57, -14.35, 15.2], [0.0, -12.82, 15.95], [-1.57, -11.63, 16.53], [0.0, -10.44, 17.11], [0.0, -14.1, 17.85], [0.0, -11.14, 19.29], [0.0, -14.8, 20.03], [-1.57, -13.61, 20.61], [-0.0, -12.43, 21.18], [-1.57, -10.88, 21.95], [-0.0, -13.14, 23.36], [-1.57, -11.62, 24.15], [-1.58, -15.6, 24.7], [-0.01, -14.42, 25.27], [-1.61, -13.01, 26.01], [-3.14, -15.58, 7.13], [-4.71, -14.08, 7.75], [-3.14, -12.91, 8.35], [-4.71, -11.72, 8.94], [-4.71, -15.36, 9.7], [-4.71, -12.39, 11.12], [-3.14, -10.84, 11.87], [-3.14, -14.84, 12.44], [-4.7, -13.65, 13.02], [-3.14, -12.12, 13.77], [-4.7, -14.35, 15.2], [-3.14, -12.82, 15.95], [-4.7, -11.63, 16.53], [-3.14, -10.44, 17.11], [-3.14, -14.1, 17.85], [-3.14, -11.14, 19.29], [-3.14, -14.8, 20.03], [-4.7, -13.61, 20.61], [-3.14, -12.42, 21.17], [-4.71, -10.88, 21.94], [-3.14, -13.13, 23.33], [-4.7, -11.6, 24.1], [-4.71, -15.59, 24.67], [-3.15, -14.41, 25.21], [-4.7, -12.92, 25.98], [-1.26, -4.81, 46.65], [-1.7, -8.3, 45.29], [-2.13, -3.62, 44.92], [-0.83, -6.23, 44.91], [-4.91, -6.75, 44.56], [-1.71, -5.03, 43.18], [-4.69, -3.23, 41.5], [-5.17, -6.72, 40.24], [-3.01, -7.27, 39.78], [-4.32, -4.67, 39.77], [-2.15, -5.22, 39.31], [-5.26, -3.52, 38.05], [0.7, -6.98, 36.38], [-2.4, -5.27, 35.12], [-0.24, -5.82, 34.65], [-1.54, -3.21, 34.65], [-5.65, -3.76, 34.19], [0.13, -7.26, 32.92], [-2.75, -5.46, 31.36], [-5.87, -3.81, 29.92], [-3.64, -4.28, 29.61], [-2.29, -6.81, 29.57], [-0.09, -7.39, 29.19], [-3.01, -5.54, 27.81], [-4.92, -10.01, 46.65], [0.91, -13.49, 45.29], [0.48, -8.82, 44.92], [-4.49, -11.42, 44.91], [-2.3, -11.94, 44.56], [0.91, -10.23, 43.18], [-2.07, -8.43, 41.5], [-2.56, -11.92, 40.24], [-0.4, -12.47, 39.78], [-1.7, -9.86, 39.77], [0.46, -10.41, 39.31], [-2.65, -8.71, 38.05], [-2.96, -12.17, 36.38], [0.22, -10.47, 35.12], [-3.89, -11.02, 34.65], [-5.2, -8.41, 34.65], [-3.04, -8.96, 34.19], [-3.53, -12.46, 32.92], [-0.13, -10.65, 31.32], [-3.21, -8.9, 29.81], [-1.01, -9.47, 29.57], [0.24, -12.05, 29.56], [-3.85, -12.65, 29.11], [-0.55, -10.83, 27.79], [-2.31, -15.21, 46.65], [-4.32, -3.1, 45.29], [-3.18, -14.02, 44.92], [-3.45, -1.03, 44.91], [-1.26, -1.55, 44.56], [-2.75, -15.43, 43.18], [0.54, -13.63, 41.5], [-1.51, -1.52, 40.24], [-5.63, -2.08, 39.78], [0.91, -15.06, 39.77], [-4.77, -0.02, 39.31], [-0.03, -13.91, 38.05], [-1.91, -1.78, 36.38], [-5.01, -0.07, 35.12], [-2.85, -0.62, 34.65], [-2.58, -13.61, 34.65], [-0.42, -14.16, 34.19], [-2.48, -2.06, 32.92], [-5.46, -0.26, 31.35], [-0.69, -14.13, 29.86], [-4.78, -14.72, 29.57], [-5.05, -1.7, 29.63], [-2.83, -2.17, 29.2], [-5.94, -0.56, 27.84]], "largest_force_eV_per_A": 0.018}, "run_times": ["structure search with the learned potential PET-MAD and D3 (222 atoms): 454 s on 16 vCPUs (AMD EPYC).", "r²SCAN+rVV10 potentials and edges of a bulk crystal in our DFT code, 2 runs (5 to 6 atoms): 5 to 6 s each on 16 vCPUs (AMD EPYC).", "HSE06 band edges of a bulk crystal in our DFT code, 2 runs (5 to 6 atoms): 7 to 11 s each on 16 vCPUs (AMD EPYC).", "r²SCAN+rVV10 relaxation of a slab in our DFT code, 3 runs (72 to 222 atoms): 130 to 1,692 s each on 16 vCPUs (Intel Xeon).", "r²SCAN+rVV10 single point of a slab in our DFT code, 3 runs (72 to 222 atoms): 62 to 458 s each on 16 vCPUs (Intel Xeon)."]}